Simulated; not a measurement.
{"formula": "Ba2IrO4", "space_group": "I4_1/acd", "property": "magnetic ordering temperature, exchange couplings and magnons", "method": {"name": "r²SCAN linear response, with a classical Monte Carlo", "program": "The DFT code and UppASD 6.0.2"}, "notes": ["These values belong to the calculated collinear order, which may well not be the real one, and another order would have others.", "The spins are turned slightly, with all the electrons free to relax, and the energy is mapped on E = −Σ J e·e over pairs of unit vectors, so a positive J favours parallel spins.", "The Curie–Weiss temperature is much rougher than an ordering temperature, and can have the wrong sign where couplings compete.", "A coupling's neighbours are the number of such pairs that an atom of its first site has, on average.", "An element's sites are numbered as they come in the structure.", "The values leave out spin–orbit coupling.", "The remaining notes are on the crystal's structure and ground state.", "Without a U, r²SCAN can turn an insulating oxide or halide with moments into a metal.", "The magnetic orders were compared without spin–orbit coupling, which is strong on Ir, and can change which is lowest.", "r²SCAN can give a metal moments that are too large, or that the real one lacks, and can choose the wrong order."], "caution": "Some of these results are doubtful; see the notes after them.", "structure": {"origin_choice": 2, "cell": {"a": 5.668, "c": 26.893}, "sites": [["Ba", "16d", 0, 0.25, 0.052], ["Ir", "8a", 0, 0.25, 0.375], ["O", "16d", 0, 0.25, 0.2983], ["O", "16f", 0.226, 0.476, 0.125]], "relaxed_in": "r²SCAN", "starting_structure": "a guess, made by putting other elements into another crystal's structure, and relaxing or resizing it with learned potentials"}, "values": {"curie_temperature_K": 94, "mean_field_temperature_K": 319, "curie_weiss_temperature_K": 319, "model_keeps_the_order": true, "magnon_bandwidth_meV": 604, "spin_wave_stiffness_meV_Å2": 129, "exchange_stiffness_pJ_per_m": 0.45, "mean_spins_with_what_they_induce_μB": {"Ir": 0.94}, "chief_couplings": [{"pair": "Ir–Ir", "distance_Å": 4.01, "neighbours": 4, "J_meV": 36.9}, {"pair": "Ir–Ir", "distance_Å": 5.67, "neighbours": 4, "J_meV": -18.2}, {"pair": "Ir–Ir", "distance_Å": 7.3, "neighbours": 8, "J_meV": 0.04}, {"pair": "Ir–Ir", "distance_Å": 8.96, "neighbours": 8, "J_meV": 1.4}, {"pair": "Ir–Ir", "distance_Å": 12.02, "neighbours": 4, "J_meV": -3.7}, {"pair": "Ir–Ir", "distance_Å": 12.67, "neighbours": 8, "J_meV": 2.0}]}, "ground_state": {"method": "r²SCAN", "program": "dft", "energy_above_hull_meV_per_atom": 12, "magnetic_order": "ferromagnetic", "kind_of_order_is_decided_in_this_method": false}, "notes_on_the_results": {"notes": ["An oxide or a halide without a gap is often a false metal, whose couplings can be far from the real crystal's.", "In this calculation it is a metal. The moment on O2 (0.13 μB) counts as induced, and not as a spin. Induced moments are by Hirshfeld's partitioning.", "All of one atom's couplings add up to: Ir +82.6 meV. The model fades them out between 12 and 24 Å, and each sum is of the faded ones, though the chief couplings are given whole.", "In the model this order is stable against every small turn, so no spiral, canting or other order lies lower.", "In one direction its order has next to no stiffness, since its layers or chains are hardly coupled or since couplings cancel, and a lone layer or chain of such spins never quite orders. So the Monte Carlo's figure is only an estimate: the temperature at which the order spreads across the finite sample that was simulated, or across one of its layers. Whether and where the real crystal orders would depend on its anisotropy and on quantum fluctuations, which are left out. Couplings that oppose this order cancel 55% of those that favour it. The Monte Carlo's figure is sensitive to errors in that share.", "The magnons are from linear spin-wave theory without anisotropy. Their stiffness is the geometric mean of three principal values that run from 12 to 420 meV Å². The higher magnons would be broadened by the electrons' spin flips. The model holds these small moments at a fixed size, so its magnons may be far off.", "The response is on a k-mesh of 243 points, with a smearing of 0.1 eV.", "Moments this small change their size as they turn, which the model leaves out, so the temperatures may be wrong by a factor of two or more.", "A metal's distant couplings converge slowly. In our test on 142 metals of up to 16 atoms, by the force theorem, a k-mesh 1.5 times as fine, with the couplings faded out by 36 Å, changed the mean-field temperature by a median 1%. It changed those stiffnesses and magnon speeds that we would give as values by a median 3%, and one in ten by over 14%, and it reversed the order's stability against small turns in 9 of the metals.", "The remaining notes are on the crystal's structure and ground state.", "The magnetic order is undecided, since the lowest states are too close to rank with confidence."]}, "run_times": {"this_property": ["r²SCAN single point (28 atoms, 49 k-points, spin-polarised, light settings): 27 s on 4 vCPUs (AMD EPYC).", "r²SCAN single point with exchange couplings (28 atoms, 243 k-points, spin-polarised): 9.5 min on 16 vCPUs (Intel Xeon).", "UppASD, classical Heisenberg Monte Carlo temperature scan with the model's ground state and spin waves (4 spins and 1,068 couplings per cell, supercells of some thousands of spins): 7.9 min on 2 vCPUs (AMD EPYC).", "Together these used 2.8 vCPU-hours."]}}